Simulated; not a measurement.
{"formula": "AcSF", "space_group": "P4/nmm", "property": "orbital make-up of the electronic states", "method": {"name": "r²SCAN, with Löwdin's projections of the states", "program": "our DFT code", "known_error": "In our tests on 61 crystals, our DFT code and VASP agreed within 0.05 eV on a centre and 1 point on a share nine times in ten, but another choice of orbitals often changes a share by 10 to 60% of itself, and typically moves a centre by 0.1 eV, or by 0.3 for an early metal's d and 0.7 for a metal's p."}, "notes": ["Our DFT code projects the states on free atoms' orbitals, made orthogonal by Löwdin's method, and our own script averages over energy, so counts and shares are approximate.", "A shell's centre is the mean energy of the middle 80% of its filled states, over all its element's atoms, and its marks are the means around their 10% and 90% points. Its count includes its share of the bonds, so a formally empty shell has one too.", "What a shell has below the lowest energy that is counted, as in the 2s bands of N, O and F, is left out, so its count can be short.", "Energies are from the valence-band top, and states are counted down to −12 eV. A shell may have gaps between its marks, so its centre is a mean and needn't be a level. Weight in a distant band can pull a mark far out, and the centre too.", "The shares of the highest filled and the lowest empty state are means over any states that are degenerate with them. Those within 0.3 eV can differ, since a flatter band nearby can outweigh that state.", "The rest of the states lies in shells that aren't named, such as most elements' outer s, or in no orbital, as between the atoms. Most metals' empty p shells aren't projected on, so their neighbours' counts and shares take in part of that weight.", "The d shell of Ac is wide enough to take in part of the neighbours' states, so its weight in the filled states can be too high.", "The f shell of Ac is empty in the free atom, so its count is mixed in from other states, and its weight in the filled states depends much on the projection.", "r²SCAN puts the empty f levels of Ac too low, so their share of the lowest empty states can be too high.", "The values leave out spin–orbit coupling.", "The remaining notes are on the crystal's structure and ground state.", "The gap in r²SCAN is typically 20 to 30% too narrow, by our tests."], "values": {"filled_shells": {"Ac 6d": {"electrons_per_atom": 1.3, "centre_eV": -3.32, "lower_mark_eV": -9.9, "upper_mark_eV": -0.7}, "Ac 5f": {"electrons_per_atom": 0.4, "centre_eV": -2.89, "lower_mark_eV": -9.1, "upper_mark_eV": -0.4}, "S 3p": {"electrons_per_atom": 4.6, "centre_eV": -1.1, "lower_mark_eV": -2.0, "upper_mark_eV": -0.3}, "F 2p": {"electrons_per_atom": 5.4, "centre_eV": -5.05, "lower_mark_eV": -5.5, "upper_mark_eV": -4.4}}, "shares_within_0.3_eV_of_the_valence_band_top_percent": {"S 3p": 83, "Ac 5f": 6, "Ac 6d": 4, "F 2p": 2, "the rest": 4}, "shares_within_0.3_eV_of_the_conduction_band_bottom_percent": {"Ac 6d": 81, "Ac 5f": 11, "S 3p": 1, "the rest": 7}, "shares_of_the_highest_filled_state_percent": {"S 3p": 82, "F 2p": 8, "Ac 5f": 3, "Ac 6d": 1, "the rest": 6}, "shares_of_the_lowest_empty_state_percent": {"Ac 6d": 84, "Ac 5f": 9, "the rest": 7}}, "structure": {"origin_choice": 2, "cell": {"a": 4.218, "c": 7.1}, "sites": [["Ac", "2c", 0.25, 0.25, 0.2299], ["S", "2c", 0.25, 0.25, 0.6566], ["F", "2a", 0.75, 0.25, 0]], "relaxed_in": "r²SCAN", "starting_structure": "a guess, made by putting other elements into another crystal's structure, and relaxing or resizing it with learned potentials"}, "ground_state": {"method": "r²SCAN", "program": "our DFT code", "energy_above_hull_meV_per_atom": 0, "magnetic_order": "none"}, "run_times": {"this_property": ["Our DFT code, r²SCAN single point with density of states (6 atoms, 144 k-points, 1,352-point k-mesh for the density of states): 30 s on 4 vCPUs (Intel Xeon)."]}}